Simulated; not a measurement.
{"material": "Pnma Cr₃C₂(001) on Fm-3m CaO(100)", "family": "metals on semiconductors and insulators", "design": {"substrate": "CaO", "film": "Cr3C2", "fit": 1}, "method": "One abrupt interface between two stoichiometric slabs in vacuum, at 0 K, with the film strained to the substrate. Indices are on the axes of each space group's standard setting. Each crystal was relaxed beforehand in r²SCAN+rVV10 in VASP. The learned potential PET-MAD ranked its faces and endings, and with D3 chose the arrangement, and but for magnetic metals and some other magnets set the film's thinning and inner displacements and each slab's far face, which DFT holds as they are. r²SCAN+rVV10 in our DFT code (PAW, 480 eV, dipole correction) relaxed up to 6 Å on each side of the interface, and the same atoms of each slab alone, for up to three pairs of endings. The values are those of the pair with the highest work of separation less the cost of its two cuts, which is the potential's less what the bare slabs gain in DFT. Band edges are those of the unstrained bulk crystals in HSE06, plus any spin–orbit shift from r²SCAN in VASP, lined up by the atoms' potentials in each slab's middle, and followed to the interface along any field there.", "check_against_measurements": {"summary": "The barriers were compared with published measurements on 249 pairs, whatever face was measured and with a pair's two barriers related by its measured gap, and were 0.45 eV off for electrons and 0.53 for holes (root mean square), with the largest misses on wide gaps. Their differences between two substrates under one metal beat predicting none, though for electrons only narrowly without the gaps of over 5 eV, but those between two metals on one substrate didn't: they were 0.44 eV off against 0.38, though 70% of those measured at 0.2 eV or more had the right sign. The works were compared with those of 62 pairs, mostly from liquid drops on ceramics or glass and then raised by 28% (the median by which the solid metals' calculated surface energies exceed their liquids' measured surface tensions), and were 0.76 J/m² too high on average, most of all on nitrides, SiC and diamond, and their differences were worse than predicting none (1.04 against 0.54 J/m²). The dipole is unchecked. Where two metals' barriers were calculated to differ by 0.65 eV or more, the measured difference was typically a third of that, so a ranking of metals is the calculation's, and may not hold in real contacts. The 25 electron barriers that were calculated at 0.6 eV or less, with 1.5 eV or more for holes, were 0.5 eV too low on average. About a fifth of the library was added after this comparison: most of its magnets, ordered alloys and semimetals, every crystal of over 24 atoms, and those with Pr, Nd or a noble gas. Eleven electron barriers with those metals, seven of them Cr's, were then 0.77 eV off, or 0.43 without Cr on BN, which was 2.2 eV too low. Three more were stopped unfinished.", "properties": {"electron barrier": {"bar": "missed, with an error in a change of substrate of 0.63 eV, against a bar of 0.40 and 1.31 for predicting no change", "least_change_taken_as_resolved": "0.65 eV"}, "hole barrier": {"bar": "missed, with an error in a change of substrate of 0.80 eV, against a bar of 0.40 and 1.71 for predicting no change", "least_change_taken_as_resolved": "0.8 eV"}}, "failed": {"a barrier's change between two metals on one substrate": "an error of 0.44 eV, against a bar of 0.40 and 0.38 for predicting no change", "work of separation": "an error in a change of 1.04 J/m², against a bar of 0.45 and 0.54 for predicting no change"}}, "known_limit": "Against measurements of liquid metals on crystals with a gap, this method's works of separation did worse than predicting no change. They are those of ideal, clean faces, and can be many times the measured ones, above all on diamond, SiC and nitrides. Our DFT code often warns that a k-mesh, which is shifted off Γ, lacks the crystal's symmetry. For 107 bulk crystals with that warning, the HSE06 gaps were within 0.1 eV of VASP's. Its effect on the slabs is untested.", "warnings": ["Cr₃C₂ is taken to have no magnetic order, and so has no spin here, whether or not r²SCAN would give it a moment.", "Nothing tests how far the two crystals would react in time, or whether this interface could be grown. Other faces, endings or oxygen contents can give very different values."], "substrate": {"formula": "CaO", "space_group": "Fm-3m", "lattice_lengths_A": [4.793, 4.793, 4.793], "face": "(100)", "cells_in_the_ending": 1, "outer_planes_before_relaxing": "CaO, CaO at 2.4 Å", "on_the_relaxed_bare_face": "each element's outermost atom lies at a depth of 0.0 Å for Ca and 0.0 Å for O", "hse06_gap_eV": 5.31, "r2scan_rvv10_gap_without_spin_orbit_coupling_eV": 4.16, "spin_orbit_coupling_included": false, "bare_ionisation_energy_eV": 5.2, "bare_electron_affinity_eV": -0.12}, "film": {"formula": "Cr3C2", "space_group": "Pnma", "lattice_lengths_A": [5.432, 2.79, 11.383], "face": "(001)", "cells_in_the_ending": 1, "outer_planes_before_relaxing": "Cr, CrC at 0.4 Å, CrC at 1.8 Å, Cr at 2.2 Å", "on_the_relaxed_bare_face": "each element's outermost atom lies at a depth of 0.0 Å for Cr and 0.4 Å for C", "note": "The lattice lengths are the unstrained crystal's, and the bare levels the strained film's.", "bare_work_function_eV": 4.95}, "fit": "4 cells of Cr₃C₂(001) on 5 of CaO(100), with [120] along [01-3], in 57.4 Å² and 160 atoms; the film is strained by −1.4% and −4.0% in the plane and +2.5% along its normal", "values": {"electron_barrier_eV": 1.54, "hole_barrier_eV": 3.78, "work_of_separation_J_per_m2": 1.08, "shortest_distance_across_A": 1.89, "interface_dipole_eV": 3.53}, "standard_errors": {}, "definitions": {"electron_barrier_eV": "The substrate's conduction edge less the Fermi level.", "hole_barrier_eV": "The Fermi level less the substrate's valence edge.", "work_of_separation_J_per_m2": "The energy to part the interface into two relaxed slabs, with the film still strained.", "shortest_distance_across_A": "The shortest distance between an atom of the substrate and one of the film.", "interface_dipole_eV": "How far joining raises the film's levels against the substrate's, from where a common vacuum level puts them."}, "search": ["the learned potential PET-MAD, with D3's dispersion, relaxed 30 placings of 2 pairs of endings, and has a work of separation of 1.24 J/m² for this one", "CaO ends, before relaxing and in one cell of its face, in CaO, CaO at 2.4 Å", "Cr₃C₂ ends, before relaxing and in one cell of its face, in Cr, CrC at 0.4 Å, CrC at 1.8 Å, Cr at 2.2 Å"], "other_endings": ["in the same DFT with Cr₃C₂ ending in CrC, CrC at 0.9 Å, Cr at 2.3 Å, CrC at 2.7 Å, which ranks 0.21 J/m² behind: electron barrier 2.44 eV, hole barrier 2.88 eV, dipole +2.08 eV and work of separation 0.85 J/m², with a bare work function of 4.40 eV for Cr₃C₂ and Cr–O nearest across (its joined cell's furthest atom, of O, moved 0.46 Å)"], "bonding": "shortest distance across 1.89 Å (Cr–O, the film's atom first); contacts within 1.17 times their covalent radii and 0.7 Å of both atoms' shortest: Cr–O 5.2 per nm² at 1.89–2.03 Å, C–Ca 1.7 per nm² at 2.73 Å, Cr–Ca 10.4 per nm² at 2.82–3.53 Å", "structure": {"cell_A": [[3.389, 6.778, 0.0], [-6.778, 3.389, 0.0], [0.0, 0.0, 43.2]], "symbols": "Ca O Ca O Ca O Ca O Ca O Ca O Ca O Ca O Ca O Ca O Ca O Ca O Ca O Ca O Ca O Ca O Ca O Ca O Ca O Ca O Ca O Ca O Ca O Ca O Ca O Ca O Ca O Ca O Ca O Ca O Ca O Ca O Ca O Ca O Ca O Ca O Ca O Ca O Ca O Ca O C Cr Cr C Cr Cr C C Cr Cr C Cr Cr C Cr Cr C C Cr Cr C Cr Cr C Cr Cr C C Cr Cr C Cr Cr C Cr Cr C C Cr Cr C Cr Cr C Cr Cr C C Cr Cr C Cr Cr C Cr Cr C C Cr Cr C Cr Cr C Cr Cr C C Cr Cr C Cr Cr C Cr Cr C C Cr Cr", "substrate_atoms": 80, "positions_from_the_learned_potential_A": [[-1.69, 5.08, 6.97], [-3.39, 3.39, 7.0], [-3.39, 3.39, 9.34], [-1.7, 5.08, 9.35], [-1.69, 5.08, 11.73], [-3.39, 3.39, 11.73], [-3.39, 3.39, 14.13], [-1.69, 5.08, 14.13], [-1.69, 5.08, 16.52], [-3.39, 3.39, 16.52], [-3.39, 3.39, 18.92], [-1.69, 5.08, 18.92], [-1.71, 5.11, 21.29], [-3.39, 3.42, 21.38], [-3.28, 3.35, 23.75], [-1.8, 5.04, 24.01], [-1.69, 8.47, 6.97], [-3.39, 6.78, 7.0], [-3.39, 6.78, 9.34], [-1.7, 8.47, 9.35], [-1.69, 8.47, 11.73], [-3.39, 6.78, 11.73], [-3.39, 6.78, 14.13], [-1.69, 8.47, 14.13], [-1.69, 8.47, 16.52], [-3.39, 6.78, 16.52], [-3.39, 6.78, 18.92], [-1.69, 8.47, 18.92], [-1.68, 8.47, 21.34], [-3.36, 6.75, 21.37], [-3.45, 6.88, 23.83], [-1.57, 8.53, 23.82], [-5.08, 5.08, 6.97], [-3.39, 10.16, 7.0], [-3.39, 10.17, 9.34], [-5.08, 5.08, 9.35], [-5.08, 5.08, 11.73], [-6.78, 3.39, 11.73], [-6.78, 3.39, 14.13], [-5.08, 5.08, 14.13], [-5.08, 5.08, 16.52], [-6.78, 3.39, 16.52], [3.39, 6.78, 18.92], [-5.08, 5.08, 18.92], [-5.08, 5.08, 21.32], [-6.73, 3.39, 21.32], [3.26, 6.76, 23.7], [-5.15, 5.11, 23.81], [1.7, 5.08, 6.97], [-0.0, 3.39, 7.0], [0.0, 3.39, 9.34], [1.69, 5.08, 9.35], [1.69, 5.08, 11.73], [0.0, 3.39, 11.73], [0.0, 3.39, 14.13], [1.69, 5.08, 14.13], [1.69, 5.08, 16.52], [0.0, 3.39, 16.52], [0.0, 3.39, 18.92], [1.69, 5.08, 18.92], [1.7, 5.07, 21.24], [-0.03, 3.39, 21.28], [-0.04, 3.42, 23.59], [1.68, 5.04, 23.43], [-1.69, 1.69, 6.97], [-0.0, 6.78, 7.0], [0.0, 6.78, 9.34], [-1.7, 1.69, 9.35], [-1.69, 1.69, 11.73], [0.0, 6.78, 11.73], [0.0, 6.78, 14.13], [-1.69, 1.69, 14.13], [-1.69, 1.69, 16.52], [0.0, 6.78, 16.52], [0.0, 6.78, 18.92], [-1.69, 1.69, 18.92], [-1.7, 1.68, 21.27], [-0.05, 6.77, 21.35], [0.15, 6.73, 23.77], [-1.65, 1.7, 23.53], [-3.54, 8.42, 36.23], [1.53, 5.88, 36.08], [-6.18, 3.31, 35.66], [0.73, 4.2, 35.43], [-3.89, 8.31, 34.13], [0.56, 5.55, 33.85], [-6.4, 3.23, 33.66], [1.49, 4.45, 32.45], [-2.1, 8.9, 32.26], [2.33, 6.15, 31.87], [-5.82, 3.44, 30.74], [1.18, 4.33, 30.42], [-3.14, 8.55, 29.92], [1.78, 5.96, 29.48], [-5.26, 3.63, 28.58], [2.18, 4.71, 27.91], [-2.7, 8.7, 28.01], [1.59, 5.93, 26.4], [-3.33, 9.88, 26.6], [0.46, 4.21, 26.41], [-2.69, 5.88, 36.23], [-4.4, 6.72, 36.08], [-1.94, 7.54, 35.66], [-5.2, 5.04, 35.43], [-3.04, 5.77, 34.13], [1.41, 3.01, 33.85], [-2.16, 7.47, 33.66], [-4.44, 5.3, 32.45], [-1.25, 6.36, 32.26], [-3.6, 7.0, 31.87], [-1.58, 7.66, 30.73], [-4.75, 5.2, 30.41], [-2.29, 6.0, 29.84], [-4.16, 6.78, 29.42], [-1.02, 7.84, 28.56], [-3.81, 5.47, 27.86], [-1.89, 6.1, 27.84], [-4.49, 6.71, 26.39], [-2.68, 7.36, 26.63], [-5.37, 5.19, 25.68], [-1.84, 3.34, 36.23], [-3.55, 4.18, 36.08], [-1.09, 5.0, 35.66], [-4.35, 2.5, 35.43], [-2.19, 3.23, 34.13], [-4.52, 3.86, 33.85], [-1.31, 4.93, 33.66], [-3.59, 2.76, 32.45], [-0.41, 3.82, 32.26], [-2.75, 4.45, 31.87], [-0.75, 5.11, 30.72], [-3.89, 2.67, 30.42], [-1.45, 3.47, 29.78], [-3.31, 4.25, 29.4], [-0.23, 5.27, 28.55], [-2.97, 3.01, 27.68], [-1.08, 3.61, 27.63], [-4.52, 3.82, 26.69], [-1.73, 4.89, 25.99], [-1.33, 8.73, 25.7], [-0.99, 0.8, 36.23], [-2.71, 1.64, 36.08], [-0.24, 2.46, 35.66], [-0.12, 6.74, 35.43], [-1.35, 0.68, 34.13], [-0.29, 8.1, 33.85], [-0.46, 2.39, 33.66], [0.64, 6.99, 32.45], [0.44, 1.28, 32.26], [-1.9, 1.91, 31.87], [0.1, 2.59, 30.72], [0.34, 6.9, 30.42], [-0.59, 0.97, 29.88], [-2.49, 1.76, 29.4], [0.64, 2.79, 28.42], [1.36, 7.22, 27.92], [-0.17, 1.11, 27.91], [-2.9, 1.54, 26.42], [-0.97, 2.09, 26.37], [-0.35, 6.51, 26.54]], "relaxed_positions_A": [[-1.69, 5.08, 6.97], [-3.39, 3.39, 7.0], [-3.39, 3.39, 9.34], [-1.7, 5.08, 9.35], [-1.69, 5.08, 11.73], [-3.39, 3.39, 11.73], [-3.39, 3.39, 14.13], [-1.69, 5.08, 14.13], [-1.69, 5.08, 16.52], [-3.39, 3.39, 16.52], [-3.39, 3.39, 18.92], [-1.69, 5.08, 18.92], [-1.7, 5.11, 21.31], [-3.39, 3.43, 21.35], [-3.29, 3.35, 23.74], [-1.79, 5.02, 24.01], [-1.69, 8.47, 6.97], [-3.39, 6.78, 7.0], [-3.39, 6.78, 9.34], [-1.7, 8.47, 9.35], [-1.69, 8.47, 11.73], [-3.39, 6.78, 11.73], [-3.39, 6.78, 14.13], [-1.69, 8.47, 14.13], [-1.69, 8.47, 16.52], [-3.39, 6.78, 16.52], [-3.39, 6.78, 18.92], [-1.69, 8.47, 18.92], [-1.68, 8.48, 21.35], [-3.35, 6.76, 21.35], [-3.44, 6.89, 23.85], [-1.58, 8.54, 23.79], [-5.08, 5.08, 6.97], [-3.39, 10.16, 7.0], [-3.39, 10.17, 9.34], [-5.08, 5.08, 9.35], [-5.08, 5.08, 11.73], [-6.78, 3.39, 11.73], [-6.78, 3.39, 14.13], [-5.08, 5.08, 14.13], [-5.08, 5.08, 16.52], [-6.78, 3.39, 16.52], [3.39, 6.78, 18.92], [-5.08, 5.08, 18.92], [-5.07, 5.09, 21.33], [-6.73, 3.4, 21.3], [3.27, 6.76, 23.7], [-5.11, 5.12, 23.85], [1.7, 5.08, 6.97], [-0.0, 3.39, 7.0], [0.0, 3.39, 9.34], [1.69, 5.08, 9.35], [1.69, 5.08, 11.73], [0.0, 3.39, 11.73], [0.0, 3.39, 14.13], [1.69, 5.08, 14.13], [1.69, 5.08, 16.52], [0.0, 3.39, 16.52], [0.0, 3.39, 18.92], [1.69, 5.08, 18.92], [1.71, 5.08, 21.25], [-0.01, 3.39, 21.27], [-0.03, 3.42, 23.61], [1.67, 5.06, 23.43], [-1.69, 1.69, 6.97], [-0.0, 6.78, 7.0], [0.0, 6.78, 9.34], [-1.7, 1.69, 9.35], [-1.69, 1.69, 11.73], [0.0, 6.78, 11.73], [0.0, 6.78, 14.13], [-1.69, 1.69, 14.13], [-1.69, 1.69, 16.52], [0.0, 6.78, 16.52], [0.0, 6.78, 18.92], [-1.69, 1.69, 18.92], [-1.69, 1.69, 21.27], [-0.04, 6.78, 21.32], [0.14, 6.75, 23.77], [-1.65, 1.71, 23.5], [-3.61, 8.37, 36.26], [1.45, 5.83, 36.11], [-6.25, 3.26, 35.69], [0.65, 4.15, 35.46], [-3.97, 8.26, 34.16], [0.48, 5.5, 33.89], [-6.47, 3.18, 33.7], [1.41, 4.4, 32.49], [-2.18, 8.85, 32.3], [2.26, 6.1, 31.9], [-5.86, 3.4, 30.77], [1.12, 4.28, 30.44], [-3.18, 8.52, 29.95], [1.73, 5.92, 29.51], [-5.31, 3.59, 28.62], [2.14, 4.67, 27.96], [-2.76, 8.66, 28.05], [1.58, 5.91, 26.4], [-3.33, 9.87, 26.63], [0.42, 4.17, 26.44], [-2.76, 5.83, 36.26], [-4.48, 6.67, 36.11], [-2.02, 7.49, 35.69], [-5.28, 4.99, 35.46], [-3.12, 5.72, 34.16], [1.33, 2.96, 33.89], [-2.24, 7.42, 33.7], [-4.52, 5.25, 32.49], [-1.33, 6.31, 32.3], [-3.68, 6.94, 31.9], [-1.64, 7.61, 30.76], [-4.8, 5.16, 30.44], [-2.32, 5.96, 29.83], [-4.22, 6.74, 29.42], [-1.07, 7.79, 28.64], [-3.87, 5.43, 27.87], [-1.92, 6.05, 27.83], [-4.47, 6.71, 26.37], [-2.65, 7.37, 26.63], [-5.35, 5.17, 25.72], [-1.92, 3.29, 36.26], [-3.63, 4.13, 36.11], [-1.17, 4.95, 35.69], [-4.43, 2.45, 35.46], [-2.27, 3.18, 34.16], [-4.6, 3.81, 33.89], [-1.39, 4.88, 33.7], [-3.67, 2.71, 32.49], [-0.48, 3.77, 32.3], [-2.83, 4.4, 31.9], [-0.81, 5.07, 30.75], [-3.94, 2.63, 30.44], [-1.47, 3.44, 29.78], [-3.34, 4.22, 29.41], [-0.28, 5.22, 28.56], [-3.06, 2.91, 27.78], [-1.14, 3.57, 27.66], [-4.58, 3.78, 26.72], [-1.68, 4.88, 26.04], [-1.35, 8.75, 25.72], [-1.07, 0.75, 36.26], [-2.78, 1.59, 36.11], [-0.32, 2.41, 35.69], [-0.2, 6.69, 35.46], [-1.42, 0.63, 34.16], [-0.37, 8.04, 33.89], [-0.54, 2.34, 33.7], [0.57, 6.94, 32.49], [0.36, 1.23, 32.3], [-1.98, 1.86, 31.9], [0.05, 2.55, 30.76], [0.28, 6.86, 30.45], [-0.62, 0.92, 29.91], [-2.52, 1.71, 29.43], [0.61, 2.75, 28.46], [1.3, 7.19, 27.97], [-0.24, 1.07, 27.95], [-2.86, 1.54, 26.37], [-0.97, 2.07, 26.41], [-0.36, 6.5, 26.53]], "largest_force_eV_per_A": 0.063}, "run_times": ["structure search with the learned potential PET-MAD and D3 (160 atoms): 351 s on 16 vCPUs (AMD EPYC).", "r²SCAN+rVV10 potentials and edges of a bulk crystal in our DFT code (2 atoms): 4 s on 16 vCPUs (AMD EPYC).", "HSE06 band edges of a bulk crystal in our DFT code (2 atoms): 9 s on 16 vCPUs (AMD EPYC).", "r²SCAN+rVV10 relaxation of a slab in our DFT code, 5 runs (80 to 160 atoms): 39 to 723 s each on 16 vCPUs (AMD EPYC, Intel Xeon).", "r²SCAN+rVV10 single point of a slab in our DFT code, 5 runs (80 to 160 atoms): 41 to 501 s each on 16 vCPUs (AMD EPYC, Intel Xeon)."]}